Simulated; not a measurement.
{"material": "HfIr3", "structure_type": "space group Pm-3m", "space_group": "Pm-3m (221)", "method": "Plane-wave PAW DFT, on a perfect, fully ordered crystal. r²SCAN, PBEsol and RPBE each relaxed it at 0 K within its space group, and searched its primitive cell for a lower electronic or magnetic state. Each keeps its own lattice. The main method is r²SCAN, whose lattice and moments any further method takes, with no such search. Spin–orbit coupling is left out unless it's named. The values are thermal means at 295 K over the interpolated bands' Fermi surface, of both spins. ρλ is the resistivity times the mean free path if every state has the same path, and at equal specularity and reflection a lower one usually means that walls and grain boundaries cost less. Its mean is that of the mean conductivity. The ballistic conductance is per area of the named plane. Sheets are counted in the double-zone scheme where the space group sticks bands together. A separate HSE06 run did search for a lower state, and the doubts give its result. These values have no lab check of their own.", "conventional_cell_by_method": {"r²SCAN": {"a_A": 3.9425}, "PBEsol": {"a_A": 3.9237}, "RPBE": {"a_A": 3.9875}}, "primitive_cell_in_r²SCAN": {"vectors_A": [[3.9425, 0.0, 0.0], [0.0, 3.9425, 0.0], [0.0, 0.0, 3.9425]], "fractional_sites": [["Hf", 0.0, 0.0, 0.0], ["Ir", 0.0, 0.5, 0.5], ["Ir", 0.5, 0.0, 0.5], ["Ir", 0.5, 0.5, 0.0]]}, "by_method": {"r²SCAN": {"rho_lambda_1e-16_ohm_m2": 8.44, "ballistic_conductance_1e15_S_m2": {"(001)": 0.907, "(110)": 0.875, "(111)": 0.883, "mean over all planes": 0.889}, "area_of_both_spins_per_A2": 36.2, "mean_speed_1e5_m_s": 6.28, "states_per_eV_and_atom": 0.667}, "PBEsol": {"rho_lambda_1e-16_ohm_m2": 7.83, "ballistic_conductance_1e15_S_m2": {"(001)": 0.973, "(110)": 0.945, "(111)": 0.952, "mean over all planes": 0.958}, "area_of_both_spins_per_A2": 39.0, "mean_speed_1e5_m_s": 5.93, "states_per_eV_and_atom": 0.774}, "RPBE": {"rho_lambda_1e-16_ohm_m2": 8.24, "ballistic_conductance_1e15_S_m2": {"(001)": 0.927, "(110)": 0.897, "(111)": 0.904, "mean over all planes": 0.91}, "area_of_both_spins_per_A2": 37.1, "mean_speed_1e5_m_s": 5.6, "states_per_eV_and_atom": 0.813}, "r²SCAN with spin–orbit coupling": {"rho_lambda_1e-16_ohm_m2": 8.99, "ballistic_conductance_1e15_S_m2": {"(001)": 0.845, "(110)": 0.824, "(111)": 0.827, "mean over all planes": 0.834}, "area_of_both_spins_per_A2": 34.0, "mean_speed_1e5_m_s": 5.39, "states_per_eV_and_atom": 0.686}, "LAK": {"rho_lambda_1e-16_ohm_m2": 8.86, "ballistic_conductance_1e15_S_m2": {"(001)": 0.866, "(110)": 0.832, "(111)": 0.839, "mean over all planes": 0.846}, "area_of_both_spins_per_A2": 34.5, "mean_speed_1e5_m_s": 6.25, "states_per_eV_and_atom": 0.629}, "TASK": {"rho_lambda_1e-16_ohm_m2": 8.42, "ballistic_conductance_1e15_S_m2": {"(001)": 0.906, "(110)": 0.877, "(111)": 0.885, "mean over all planes": 0.89}, "area_of_both_spins_per_A2": 36.3, "mean_speed_1e5_m_s": 6.65, "states_per_eV_and_atom": 0.611}, "HSE06": {"rho_lambda_1e-16_ohm_m2": 9.62, "ballistic_conductance_1e15_S_m2": {"(001)": 0.785, "(110)": 0.765, "(111)": 0.787, "mean over all planes": 0.78}, "area_of_both_spins_per_A2": 31.8, "mean_speed_1e5_m_s": 7.75, "states_per_eV_and_atom": 0.464}}, "mean_rho_lambda": {"range_across_methods_as_percent_of_their_mean": 21.0, "over_copper's_in_the_same_functional": {"r²SCAN": 1.28, "PBEsol": 1.2, "RPBE": 1.19, "r²SCAN with spin–orbit coupling": 1.37, "LAK": 1.34, "TASK": 1.28, "HSE06": 1.46}}, "sheets_in_r²SCAN_at_0_K_with_at_least_1_percent_of_the_area": [{"copies": 1, "form": "open", "percent_of_the_area": 39.0, "mean_speed_1e5_m_s": 4.45}, {"copies": 1, "form": "closed, around holes", "percent_of_the_area": 21.0, "mean_speed_1e5_m_s": 7.23}, {"copies": 1, "form": "closed, around holes", "percent_of_the_area": 8.1, "mean_speed_1e5_m_s": 7.5}, {"copies": 1, "form": "closed, around holes", "percent_of_the_area": 6.3, "mean_speed_1e5_m_s": 11.6}, {"copies": 1, "form": "closed, around holes", "percent_of_the_area": 6.2, "mean_speed_1e5_m_s": 6.5}, {"copies": 3, "form": "closed, around electrons", "percent_of_the_area": 14.0, "mean_speed_1e5_m_s": 6.2}, {"copies": 1, "form": "closed, around holes", "percent_of_the_area": 2.2, "mean_speed_1e5_m_s": 8.53}, {"copies": 1, "form": "closed, around holes", "percent_of_the_area": 2.1, "mean_speed_1e5_m_s": 9.23}], "percent_of_the_projected_states_within_0.1_eV_of_the_Fermi_level_in_r²SCAN": {"Hf s": 5, "Hf p": 1, "Hf d": 10, "Ir s": 3, "Ir p": 5, "Ir d": 77}, "notes_on_the_results": {"doubts": ["In HSE06 the program warned of a possible lower state, with a gap or unpaired spins, though true metals can get that warning too. A search of the primitive cell found none."]}, "run_times": ["r²SCAN relaxation of the crystal, with a search for lower electronic states, in the DFT code (4 atoms): 28 s on 32 vCPUs (AMD EPYC).", "PBEsol relaxation of the crystal, with a search for lower electronic states, in the DFT code (4 atoms): 33 s on 32 vCPUs (Intel Xeon).", "RPBE relaxation of the crystal, with a search for lower electronic states, in the DFT code (4 atoms): 40 s on 32 vCPUs (Intel Xeon).", "r²SCAN Fermi surface, in the DFT code (4 atoms): 21 s on 16 vCPUs (Intel Xeon).", "PBEsol Fermi surface, in the DFT code (4 atoms): 14 s on 16 vCPUs (Intel Xeon).", "RPBE Fermi surface, in the DFT code (4 atoms): 9 s on 16 vCPUs (Intel Xeon).", "r²SCAN with spin–orbit coupling Fermi surface, in the DFT code (4 atoms): 34 s on 16 vCPUs (Intel Xeon).", "LAK Fermi surface, in the DFT code (4 atoms): 19 s on 16 vCPUs (Intel Xeon Platinum 8259CL).", "TASK Fermi surface, in the DFT code (4 atoms): 8 s on 16 vCPUs (Intel Xeon 6975P-C).", "HSE06 Fermi surface, in the DFT code (4 atoms): 10 s on 16 vCPUs (AMD EPYC).", "HSE06 Fermi surface after a search for lower electronic states, in the DFT code (4 atoms): 99 s on 16 vCPUs (Intel Xeon 6975P-C)."]}